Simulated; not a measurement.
{"formula": "CaMn8S16", "space_group": "P-3m1", "property": "orbital make-up of the electronic states", "method": {"name": "r²SCAN+rVV10, with Löwdin's projections of the states", "program": "our DFT code", "known_error": "In our tests on 61 crystals, our DFT code and VASP agreed within 0.05 eV on a centre and 1 point on a share nine times in ten, but another choice of orbitals often changes a share by 10 to 60% of itself, and typically moves a centre by 0.1 eV, or by 0.3 for an early metal's d and 0.7 for a metal's p."}, "notes": ["Our DFT code projects the states on free atoms' orbitals, made orthogonal by Löwdin's method, and our own script averages over energy, so counts and shares are approximate.", "A shell's centre is the mean energy of the middle 80% of its filled states, over all its element's atoms, and its marks are the means around their 10% and 90% points. Its count includes its share of the bonds, so a formally empty shell has one too.", "Energies are from the Fermi level, and states are counted down to −12 eV, or −17 for S 3p. A shell may have gaps between its marks, so its centre is a mean and needn't be a level. Weight in a distant band can pull a mark far out, and the centre too.", "Densities of states are of both spins, and are converged to about 5%, except beside narrow peaks and in dips. Those at the Fermi level are averaged over about 0.1 eV, so beside a steep edge they take in its tail.", "The rest of the states lies in shells that aren't named, such as most elements' outer s, or in no orbital, as between the atoms. Most metals' empty p shells aren't projected on, so their neighbours' counts and shares take in part of that weight.", "The empty d shell of Ca is projected on for the shares, and not for the counts.", "The d shell of Ca is wide enough to take in part of the neighbours' states, so its weight at the Fermi level can be too high.", "The remaining notes are on the crystal's structure and ground state.", "Without a U, r²SCAN+rVV10 can turn an insulating sulfide or selenide with moments into a metal, as r²SCAN did GaV₄S₈ in our tests, though most such metals had no gap in HSE06 either.", "r²SCAN+rVV10 can give a metal moments that are too large, or that the real one lacks, and can choose the wrong order."], "caution": "The crystal's structure or ground state is in some doubt; see the notes after the results.", "values": {"filled_shells": {"Mn 3d": {"electrons_per_atom": 5.2, "centre_eV": -4.07, "lower_mark_eV": -5.6, "upper_mark_eV": -2.4}, "S 3p": {"electrons_per_atom": 4.6, "centre_eV": -3.72, "lower_mark_eV": -5.8, "upper_mark_eV": -1.6}}, "states_at_the_fermi_level_per_eV_per_atom": 0.26, "mean_states_per_eV_per_atom_in_ranges_from_the_fermi_level": {"−1.5 to 0 eV": 0.21, "−0.3 to 0 eV": 0.23, "0 to 0.3 eV": 0.37, "0 to 1.5 eV": 0.84}, "shares_at_the_fermi_level_percent": {"S 3p": 54, "Mn 3d": 38, "Ca 3d": 1, "the rest": 6}, "states_at_the_fermi_level_per_eV_per_atom_of_its_element": {"Ca 3d": 0.096, "Mn 3d": 0.31, "S 3p": 0.22}}, "structure": {"cell": {"a": 6.796, "c": 12.05}, "sites": [["Ca", "1a", 0, 0, 0], ["Mn", "2c", 0, 0, 0.2785], ["Mn", "6i", 0.4977, 0.5023, 0.2754], ["S", "2d", "1/3", "2/3", 0.1643], ["S", "2d", "1/3", "2/3", 0.6183], ["S", "6i", 0.1669, 0.8331, 0.3846], ["S", "6i", 0.167, 0.833, 0.8353]], "relaxed_in": "r²SCAN+rVV10", "starting_structure": "a guess, made by putting other elements into another crystal's structure, and relaxing or resizing it with learned potentials"}, "ground_state": {"method": "r²SCAN+rVV10", "program": "our DFT code", "energy_above_hull_meV_per_atom": 34, "magnetic_order": "ferromagnetic", "kind_of_order_is_decided_in_this_method": false}, "notes_on_the_results": {"notes": ["Within 1.5 eV of the Fermi level the density of states, per eV and atom and averaged over about 0.1 eV, is highest (1.30) at +1.35 eV. Within 1.5 eV of the Fermi level it is lowest (0.028) at −0.45 eV.", "The remaining notes are on the crystal's structure and ground state.", "The magnetic order is undecided, since the lowest states are too close to rank with confidence."]}, "run_times": {"this_property": ["Our DFT code, r²SCAN+rVV10 single point with density of states, 2 runs (25 atoms, 108 k-points, 726-point k-mesh for the density of states, spin-polarised): 97 s to 2.1 min each on 16 vCPUs (AMD EPYC).", "Of these, the runs added for the analysis of the shells (methods run: r²SCAN+rVV10) used 33 vCPU-minutes.", "Of these, the runs added for the analysis of the Fermi level (methods run: r²SCAN+rVV10) used 26 vCPU-minutes.", "A calculation may also rest on runs that weren't added for it."]}}